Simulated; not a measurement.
{"material": "P-31m CdAs₂O₆(10-10) on P-6m2 InSe(0001)", "family": "junctions of semiconductors and insulators", "design": {"substrate": "InSe P-6m2", "film": "CdAs2O6", "fit": 1}, "method": "One abrupt interface between two stoichiometric slabs in vacuum, at 0 K, with the film strained to the substrate. Indices are on the axes of each space group's standard setting. Each crystal was relaxed beforehand in r²SCAN+rVV10 in VASP. The learned potential PET-MAD ranked its faces and endings, and with D3 chose the arrangement, and but for magnetic metals and some other magnets set the film's thinning and inner displacements and each slab's far face, which DFT holds as they are. r²SCAN+rVV10 in our DFT code (PAW, 480 eV, dipole correction) relaxed up to 6 Å on each side of the interface, and the same atoms of each slab alone, for up to three pairs of endings. The values are those of the pair with the highest work of separation less the cost of its two cuts, which is the potential's less what the bare slabs gain in DFT. Band edges are those of the unstrained bulk crystals in HSE06, plus any spin–orbit shift from r²SCAN in VASP, lined up by the atoms' potentials in each slab's middle, and followed to the interface along any field there.", "check_against_measurements": {"summary": "The valence offsets were compared with published measurements on 103 pairs, whatever face was measured, and the conduction offsets on 40, many of them derived from measured gaps. They were 0.91 and 0.93 eV off (root mean square). Half of the valence offsets were within 0.38 eV, but 19 missed by over 1 eV, and the worst by 3.9 eV. Sorted afterwards, those with a face that is said to be made neutral by a partly filled plane, or with a warning of a field, did no better than predicting no change, and those with a gap of over 6 eV were about 1.2 eV off. The work and the dipole are unchecked. About a fifth of the library was added after this comparison: most of its magnets, ordered alloys and semimetals, every crystal of over 24 atoms, and those with Pr, Nd or a noble gas.", "properties": {"valence offset": {"bar": "missed, with a mean error in a change of 0.92 eV, against a bar of 0.35 and 1.76 for predicting no change", "least_change_taken_as_resolved": "0.95 eV"}, "conduction offset": {"bar": "missed, with a mean error in a change of 0.70 eV, against a bar of 0.35 and 1.42 for predicting no change", "least_change_taken_as_resolved": "0.95 eV"}}}, "warnings": ["Nothing tests how far the two crystals would react in time, or whether this interface could be grown. Other faces, endings or oxygen contents can give very different values."], "caution": "Some of these results are doubtful; see the notes after them.", "substrate": {"formula": "InSe", "space_group": "P-6m2", "lattice_lengths_A": [4.026, 4.026, 16.891], "face": "(0001)", "cells_in_the_ending": 1, "outer_planes_before_relaxing": "Se, In at 1.3 Å", "on_the_relaxed_bare_face": "each element's outermost atom lies at a depth of 0.0 Å for Se and 1.3 Å for In", "hse06_gap_eV": 1.1, "r2scan_rvv10_gap_without_spin_orbit_coupling_eV": 0.79, "spin_orbit_coupling_included": true, "bare_ionisation_energy_eV": 5.66, "bare_electron_affinity_eV": 4.56}, "film": {"formula": "CdAs2O6", "space_group": "P-31m", "lattice_lengths_A": [4.844, 4.844, 4.877], "face": "(10-10)", "cells_in_the_ending": 1, "outer_planes_before_relaxing": "AsO₂, CdO₂ at 1.6 Å, AsO₂ at 3.1 Å", "on_the_relaxed_bare_face": "each element's outermost atom lies at a depth of 0.0 Å for O, 0.6 Å for As and 1.6 Å for Cd", "note": "The lattice lengths are the unstrained crystal's, and the bare levels the strained film's.", "hse06_gap_eV": 4.22, "r2scan_rvv10_gap_without_spin_orbit_coupling_eV": 3.05, "spin_orbit_coupling_included": true, "bare_ionisation_energy_eV": 9.94, "bare_electron_affinity_eV": 5.72}, "fit": "3 cells of CdAs₂O₆(10-10) on 5 of InSe(0001), with [1-21-3] along [1-100], in 70.2 Å² and 215 atoms; the film is strained by +1.5% and −2.4% in the plane and +0.5% along its normal", "values": {"valence_offset_eV": -3.73, "conduction_offset_eV": -0.61, "work_of_separation_J_per_m2": 0.27, "shortest_distance_across_A": 3.19, "interface_dipole_eV": 0.55, "alignment": "staggered (type II), with the lower conduction edge in CdAs₂O₆ and the higher valence edge in InSe"}, "standard_errors": {"valence_offset_eV": 0.2, "conduction_offset_eV": 0.2, "interface_dipole_eV": 0.2}, "definitions": {"valence_offset_eV": "The film's valence edge less the substrate's.", "conduction_offset_eV": "The film's conduction edge less the substrate's.", "work_of_separation_J_per_m2": "The energy to part the interface into two relaxed slabs, with the film still strained.", "shortest_distance_across_A": "The shortest distance between an atom of the substrate and one of the film.", "interface_dipole_eV": "How far joining raises the film's levels against the substrate's, from where a common vacuum level puts them.", "standard_errors": "Rough allowances for tied endings, a field in a slab, charge in r²SCAN's bands or a semimetal's gap on the k-mesh. They aren't statistical, and leave out the method's own error."}, "search": ["the learned potential PET-MAD, with D3's dispersion, relaxed 32 placings, and has a work of separation of 0.37 J/m² for this one", "InSe ends, before relaxing and in one cell of its face, in Se, In at 1.3 Å", "CdAs₂O₆ ends, before relaxing and in one cell of its face, in AsO₂, CdO₂ at 1.6 Å, AsO₂ at 3.1 Å"], "other_endings": [], "bonding": "shortest distance across 3.19 Å (O–Se, the film's atom first); contacts within 1.17 times their covalent radii and 0.7 Å of both atoms' shortest: none", "structure": {"cell_A": [[0.0, 6.973, 0.0], [-10.065, -3.487, 0.0], [0.0, 0.0, 67.2]], "symbols": "Se In In Se Se In In Se Se In In Se Se In In Se Se In In Se Se In In Se Se In In Se Se In In Se Se In In Se Se In In Se Se In In Se Se In In Se Se In In Se Se In In Se Se In In Se Se In In Se Se In In Se Se In In Se Se In In Se Se In In Se O O As Cd O O As O O O O As Cd O O As O O O O As Cd O O As O O O O As Cd O O As O O O O As Cd O O As O O O O As Cd O O As O O O O As Cd O O As O O O O As Cd O O As O O O O As Cd O O As O O O O As Cd O O As O O O O As Cd O O As O O O O As Cd O O As O O O O As Cd O O As O O O O As Cd O O As O O O O As Cd O O As O O", "substrate_atoms": 80, "positions_from_the_learned_potential_A": [[-8.05, 0.01, 6.57], [-8.05, 2.33, 7.84], [-8.05, 2.32, 10.63], [-8.05, 0.0, 11.9], [-6.04, 1.16, 15.02], [-8.05, 0.0, 16.29], [-8.05, 0.0, 19.07], [-6.04, 1.16, 20.34], [-8.05, 0.0, 23.46], [-8.05, 2.32, 24.73], [-8.05, 2.32, 27.52], [-8.05, 0.0, 28.79], [-6.04, 1.16, 31.91], [-8.05, 0.01, 33.18], [-8.05, 0.0, 35.96], [-6.06, 1.15, 37.23], [-4.02, 0.01, 6.57], [-4.02, 2.33, 7.84], [-4.03, 2.32, 10.63], [-4.03, 0.0, 11.9], [-2.01, 1.16, 15.02], [-4.03, 0.0, 16.29], [-4.03, 0.0, 19.07], [-2.01, 1.16, 20.34], [-4.03, 0.0, 23.46], [-4.03, 2.32, 24.73], [-4.03, 2.32, 27.52], [-4.03, 0.0, 28.79], [-2.01, 1.16, 31.91], [-4.03, 0.0, 33.22], [-4.03, -0.03, 36.04], [-1.99, 1.15, 37.21], [-6.03, 3.49, 6.57], [-6.03, -1.16, 7.84], [-6.04, -1.16, 10.63], [-6.04, 3.49, 11.9], [-4.03, 4.65, 15.02], [-6.04, 3.49, 16.29], [-6.04, 3.49, 19.07], [-4.03, 4.65, 20.34], [-6.04, 3.49, 23.46], [-6.04, -1.16, 24.73], [-6.04, -1.16, 27.52], [-6.04, 3.49, 28.79], [-4.03, 4.65, 31.91], [-6.04, 3.48, 33.18], [-6.03, 3.45, 35.97], [-4.02, 4.6, 37.21], [-10.06, -3.48, 6.57], [-10.06, -1.16, 7.84], [-10.06, -1.16, 10.63], [0.0, 0.0, 11.9], [-8.05, -2.32, 15.02], [0.0, 0.0, 16.29], [0.0, 0.0, 19.07], [-8.05, -2.32, 20.34], [0.0, 0.0, 23.46], [-10.06, -1.16, 24.73], [-10.06, -1.16, 27.52], [0.0, 0.0, 28.79], [-8.05, -2.32, 31.91], [-0.0, 0.0, 33.19], [-10.06, 3.47, 35.98], [-8.04, -2.32, 37.17], [-2.01, 3.49, 6.57], [-2.01, 5.82, 7.84], [-2.01, 5.81, 10.63], [-2.01, 3.49, 11.9], [0.0, 4.65, 15.02], [-2.01, 3.49, 16.29], [-2.01, 3.49, 19.07], [0.0, 4.65, 20.34], [-2.01, 3.49, 23.46], [-2.01, 5.81, 24.73], [-2.01, 5.81, 27.52], [-2.01, 3.49, 28.79], [0.0, 4.65, 31.91], [-2.01, 3.49, 33.19], [-2.0, 3.47, 35.98], [-10.05, 1.15, 37.21], [-4.9, -0.37, 60.63], [-1.86, 6.32, 60.62], [-3.38, -0.51, 60.0], [-6.73, -0.51, 59.04], [-3.16, 0.69, 58.69], [-3.6, 5.26, 58.69], [-3.38, -0.51, 57.28], [-1.6, 6.1, 57.16], [-5.17, -0.15, 57.16], [-3.48, 5.1, 56.09], [-3.29, 0.85, 56.09], [-1.71, 4.72, 55.93], [-5.06, 4.72, 54.53], [-1.41, 5.87, 54.53], [-5.36, 0.08, 54.53], [-5.06, 1.24, 53.13], [-3.28, 0.86, 52.94], [-3.49, 5.1, 52.94], [-5.16, -0.14, 51.91], [-1.61, 6.09, 51.9], [-3.38, -0.51, 51.71], [-6.74, -0.51, 50.31], [-3.09, 0.64, 50.31], [-3.68, 5.31, 50.31], [-3.38, -0.51, 48.91], [-1.6, 6.09, 48.72], [-5.16, -0.13, 48.72], [-3.49, 5.09, 47.69], [-3.28, 0.86, 47.69], [-1.71, 4.72, 47.49], [-5.06, 4.72, 46.09], [-1.41, 5.87, 46.1], [-5.36, 0.08, 46.09], [-5.04, 1.23, 44.7], [-3.28, 0.85, 44.52], [-3.5, 5.1, 44.48], [-5.14, -0.12, 43.4], [-1.58, 6.1, 43.47], [-3.36, -0.49, 43.29], [-3.37, 3.02, 41.68], [-3.05, 0.74, 41.91], [-3.54, 5.34, 41.82], [-3.03, -0.44, 40.55], [-1.44, 6.33, 40.15], [-4.26, -0.22, 39.51], [-1.54, 3.11, 60.63], [-8.57, -0.66, 60.62], [-0.02, 2.97, 60.0], [-3.38, 2.97, 59.04], [-9.87, 0.69, 58.69], [-0.25, 1.77, 58.69], [-0.03, 2.97, 57.28], [-8.31, -0.87, 57.16], [-1.81, 3.34, 57.16], [-0.13, 1.61, 56.09], [-10.0, 0.85, 56.09], [-8.42, -2.26, 55.93], [-1.71, 1.23, 54.53], [-8.12, -1.1, 54.53], [-2.0, 3.57, 54.53], [-1.71, 4.72, 53.13], [-9.99, 0.86, 52.94], [-0.13, 1.61, 52.94], [-1.81, 3.35, 51.91], [-8.32, -0.88, 51.9], [-0.03, 2.98, 51.71], [-3.38, 2.97, 50.31], [-9.8, 0.64, 50.31], [-0.33, 1.82, 50.31], [-0.03, 2.98, 48.91], [-8.31, -0.88, 48.72], [-1.81, 3.35, 48.72], [-0.13, 1.61, 47.69], [-9.99, 0.86, 47.69], [-8.42, -2.25, 47.49], [-1.71, 1.23, 46.09], [-8.12, -1.1, 46.1], [-2.0, 3.57, 46.09], [-1.72, 4.73, 44.7], [-10.01, 0.85, 44.55], [-0.13, 1.59, 44.53], [-1.82, 3.35, 43.44], [-8.32, -0.86, 43.51], [-0.04, 2.98, 43.36], [-9.96, 2.99, 41.75], [-9.81, 0.7, 41.97], [-0.2, 1.8, 41.94], [-10.0, -0.48, 40.64], [-8.44, -0.62, 40.07], [-1.4, 3.13, 39.91], [-8.25, 3.11, 60.63], [-5.21, 2.83, 60.62], [-6.73, 2.97, 60.0], [-0.02, 6.46, 59.04], [-6.52, 4.18, 58.69], [-6.96, 1.77, 58.69], [-6.74, 2.97, 57.28], [-4.95, 2.61, 57.16], [-8.52, 3.34, 57.16], [-6.84, 1.61, 56.09], [-6.64, 4.34, 56.09], [-5.06, 1.23, 55.93], [-8.42, 1.23, 54.53], [-4.77, 2.38, 54.53], [-8.71, 3.57, 54.53], [-8.42, -2.25, 53.13], [-6.64, 4.35, 52.94], [-6.84, 1.61, 52.94], [-8.52, 3.35, 51.91], [-4.96, 2.6, 51.9], [-6.74, 2.98, 51.71], [-0.03, 6.46, 50.31], [-6.45, 4.13, 50.31], [-7.04, 1.82, 50.31], [-6.74, 2.98, 48.91], [-4.96, 2.61, 48.72], [-8.52, 3.35, 48.72], [-6.84, 1.61, 47.69], [-6.64, 4.35, 47.69], [-5.06, 1.24, 47.49], [-8.42, 1.23, 46.09], [-4.77, 2.38, 46.1], [-8.71, 3.57, 46.09], [-8.42, -2.26, 44.72], [-6.63, 4.36, 44.54], [-6.83, 1.61, 44.52], [-8.49, 3.35, 43.45], [-4.93, 2.63, 43.47], [-6.7, 3.0, 43.35], [-6.87, -0.48, 41.84], [-6.47, 4.21, 41.94], [-6.9, 1.81, 41.92], [-6.62, 3.01, 40.62], [-5.08, 2.88, 40.04], [-8.09, 3.11, 39.89]], "relaxed_positions_A": [[-8.05, 0.01, 6.57], [-8.05, 2.33, 7.84], [-8.05, 2.32, 10.63], [-8.05, 0.0, 11.9], [-6.04, 1.16, 15.02], [-8.05, 0.0, 16.29], [-8.05, 0.0, 19.07], [-6.04, 1.16, 20.34], [-8.05, 0.0, 23.46], [-8.05, 2.32, 24.73], [-8.05, 2.32, 27.52], [-8.05, 0.0, 28.79], [-6.04, 1.16, 31.91], [-8.05, 0.0, 33.17], [-8.06, 0.03, 35.95], [-6.06, 1.17, 37.22], [-4.02, 0.01, 6.57], [-4.02, 2.33, 7.84], [-4.03, 2.32, 10.63], [-4.03, 0.0, 11.9], [-2.01, 1.16, 15.02], [-4.03, 0.0, 16.29], [-4.03, 0.0, 19.07], [-2.01, 1.16, 20.34], [-4.03, 0.0, 23.46], [-4.03, 2.32, 24.73], [-4.03, 2.32, 27.52], [-4.03, 0.0, 28.79], [-2.01, 1.16, 31.91], [-4.03, -0.0, 33.18], [-4.04, 0.0, 35.98], [-2.02, 1.18, 37.22], [-6.03, 3.49, 6.57], [-6.03, -1.16, 7.84], [-6.04, -1.16, 10.63], [-6.04, 3.49, 11.9], [-4.03, 4.65, 15.02], [-6.04, 3.49, 16.29], [-6.04, 3.49, 19.07], [-4.03, 4.65, 20.34], [-6.04, 3.49, 23.46], [-6.04, -1.16, 24.73], [-6.04, -1.16, 27.52], [-6.04, 3.49, 28.79], [-4.03, 4.65, 31.91], [-6.03, 3.49, 33.17], [-6.03, 3.49, 35.96], [-4.02, 4.65, 37.24], [-10.06, -3.48, 6.57], [-10.06, -1.16, 7.84], [-10.06, -1.16, 10.63], [0.0, 0.0, 11.9], [-8.05, -2.32, 15.02], [0.0, 0.0, 16.29], [0.0, 0.0, 19.07], [-8.05, -2.32, 20.34], [0.0, 0.0, 23.46], [-10.06, -1.16, 24.73], [-10.06, -1.16, 27.52], [0.0, 0.0, 28.79], [-8.05, -2.32, 31.91], [-0.0, -0.0, 33.18], [-10.07, 3.5, 35.97], [-8.04, -2.3, 37.18], [-2.01, 3.49, 6.57], [-2.01, 5.82, 7.84], [-2.01, 5.81, 10.63], [-2.01, 3.49, 11.9], [0.0, 4.65, 15.02], [-2.01, 3.49, 16.29], [-2.01, 3.49, 19.07], [0.0, 4.65, 20.34], [-2.01, 3.49, 23.46], [-2.01, 5.81, 24.73], [-2.01, 5.81, 27.52], [-2.01, 3.49, 28.79], [0.0, 4.65, 31.91], [-2.01, 3.49, 33.18], [-2.0, 3.51, 35.98], [-10.05, 1.18, 37.24], [-4.83, -0.36, 60.57], [-1.79, 6.33, 60.56], [-3.31, -0.5, 59.94], [-6.66, -0.5, 58.98], [-3.09, 0.7, 58.63], [-3.53, 5.27, 58.63], [-3.31, -0.5, 57.22], [-1.53, 6.11, 57.1], [-5.1, -0.14, 57.11], [-3.42, 5.11, 56.03], [-3.22, 0.86, 56.03], [-1.64, 4.73, 55.88], [-4.99, 4.73, 54.47], [-1.34, 5.88, 54.47], [-5.29, 0.09, 54.47], [-4.99, 1.25, 53.07], [-3.21, 0.87, 52.88], [-3.42, 5.11, 52.88], [-5.09, -0.13, 51.85], [-1.54, 6.1, 51.84], [-3.31, -0.5, 51.65], [-6.67, -0.5, 50.25], [-3.02, 0.65, 50.26], [-3.61, 5.32, 50.25], [-3.31, -0.5, 48.86], [-1.53, 6.1, 48.66], [-5.09, -0.12, 48.66], [-3.42, 5.1, 47.63], [-3.21, 0.87, 47.63], [-1.64, 4.73, 47.44], [-4.99, 4.73, 46.04], [-1.34, 5.88, 46.04], [-5.29, 0.09, 46.04], [-4.99, 1.24, 44.63], [-3.22, 0.87, 44.47], [-3.42, 5.11, 44.47], [-5.1, -0.14, 43.4], [-1.53, 6.11, 43.4], [-3.32, -0.5, 43.28], [-3.32, 2.98, 41.53], [-3.08, 0.7, 41.87], [-3.55, 5.27, 41.87], [-3.3, -0.51, 40.56], [-1.78, 6.28, 39.95], [-4.82, -0.33, 39.93], [-1.47, 3.12, 60.57], [-8.5, -0.65, 60.56], [0.05, 2.98, 59.94], [-3.31, 2.98, 58.98], [-9.8, 0.7, 58.63], [-0.18, 1.78, 58.63], [0.04, 2.99, 57.22], [-8.24, -0.86, 57.1], [-1.74, 3.35, 57.11], [-0.06, 1.62, 56.03], [-9.93, 0.86, 56.03], [-8.35, -2.25, 55.88], [-1.64, 1.24, 54.47], [-8.05, -1.09, 54.47], [-1.93, 3.58, 54.47], [-1.64, 4.73, 53.07], [-9.92, 0.87, 52.88], [-0.06, 1.62, 52.88], [-1.74, 3.36, 51.85], [-8.25, -0.87, 51.84], [0.04, 2.99, 51.65], [-3.31, 2.98, 50.25], [-9.73, 0.65, 50.26], [-0.26, 1.83, 50.25], [0.04, 2.99, 48.86], [-8.24, -0.87, 48.66], [-1.74, 3.36, 48.66], [-0.06, 1.62, 47.63], [-9.92, 0.87, 47.63], [-8.35, -2.24, 47.44], [-1.64, 1.24, 46.04], [-8.05, -1.09, 46.04], [-1.93, 3.58, 46.04], [-1.64, 4.73, 44.64], [-9.93, 0.87, 44.48], [-0.06, 1.61, 44.47], [-1.74, 3.34, 43.4], [-8.24, -0.86, 43.41], [0.04, 2.99, 43.29], [-10.02, 2.99, 41.54], [-9.81, 0.71, 41.88], [-0.18, 1.79, 41.87], [-10.03, -0.48, 40.56], [-8.51, -0.64, 39.94], [-1.49, 3.14, 39.95], [-8.18, 3.12, 60.57], [-5.14, 2.84, 60.56], [-6.66, 2.98, 59.94], [0.05, 6.47, 58.98], [-6.45, 4.19, 58.63], [-6.89, 1.78, 58.63], [-6.67, 2.99, 57.22], [-4.88, 2.62, 57.1], [-8.45, 3.35, 57.11], [-6.77, 1.62, 56.03], [-6.57, 4.35, 56.03], [-4.99, 1.24, 55.88], [-8.35, 1.24, 54.47], [-4.7, 2.39, 54.47], [-8.64, 3.58, 54.47], [-8.35, -2.24, 53.07], [-6.57, 4.36, 52.88], [-6.77, 1.62, 52.88], [-8.45, 3.36, 51.85], [-4.89, 2.61, 51.84], [-6.67, 2.99, 51.65], [0.04, 6.47, 50.25], [-6.38, 4.14, 50.26], [-6.97, 1.83, 50.25], [-6.67, 2.99, 48.86], [-4.89, 2.62, 48.66], [-8.45, 3.36, 48.66], [-6.77, 1.62, 47.63], [-6.57, 4.36, 47.63], [-4.99, 1.25, 47.44], [-8.35, 1.24, 46.04], [-4.7, 2.39, 46.04], [-8.64, 3.58, 46.04], [-8.35, -2.24, 44.63], [-6.57, 4.36, 44.47], [-6.77, 1.62, 44.48], [-8.45, 3.34, 43.4], [-4.89, 2.63, 43.4], [-6.67, 2.99, 43.29], [-6.66, -0.5, 41.53], [-6.47, 4.19, 41.87], [-6.88, 1.77, 41.88], [-6.68, 2.97, 40.57], [-5.15, 2.86, 39.94], [-8.2, 3.09, 39.95]], "largest_force_eV_per_A": 0.047}, "notes_on_the_results": {"warnings": ["In r²SCAN's narrower gaps the two crystals' bands overlap, so charge that passes between them may make the offsets too small."]}, "run_times": ["structure search with the learned potential PET-MAD and D3 (215 atoms): 745 s on 16 vCPUs (AMD EPYC).", "r²SCAN+rVV10 potentials and edges of a bulk crystal in our DFT code, 2 runs (8 to 9 atoms): 6 to 7 s each on 16 vCPUs (AMD EPYC).", "HSE06 band edges of a bulk crystal in our DFT code, 2 runs (8 to 9 atoms): 10 to 12 s each on 16 vCPUs (AMD EPYC).", "r²SCAN+rVV10 relaxation of a slab in our DFT code, 3 runs (80 to 215 atoms): 175 to 2,445 s each on 16 vCPUs (Intel Xeon).", "r²SCAN+rVV10 single point of a slab in our DFT code, 3 runs (80 to 215 atoms): 119 to 813 s each on 16 vCPUs (Intel Xeon)."]}